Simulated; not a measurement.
{"formula": "Zn4MnSe5", "space_group": "I-4", "property": "magnetic ground state among collinear orders", "method": {"name": "r²SCAN+rVV10", "program": "dft", "known_error": "On insulators without a U in our tests, it told rightly whether a magnet has a net moment or is an antiferromagnet in 124 of 135, missed measured ordered moments by 0.4 μB on average, and gave an order to 9 of 22 that really have none. Its competing phases and elements may have used any of our builds. Put on one zero, their energies agreed within 0.13 meV per atom in nine of ten, but about one magnetic run in fifty ended in another state."}, "notes": ["The moments are spins alone, and a site's is that within a sphere whose radius is about 0.4 of its atom's shortest bond.", "Without a U, the gap in r²SCAN+rVV10 of a compound with moments on an open d shell can be several times too narrow."], "caution": "Some of these results are doubtful; see the notes after them.", "structure": {"cell": {"a": 8.979, "c": 5.685}, "sites": [["Zn", "8g", 0.0998, 0.3022, 0.5007], ["Mn", "2a", 0, 0, 0], ["Se", "2c", 0, 0.5, 0.25], ["Se", "8g", 0.1027, 0.7962, 0.7425]], "relaxed_in": "r²SCAN+rVV10", "starting_structure": "a guess, made by putting other elements into a structure that a learned potential had relaxed, and scaling its cell"}, "values": {"magnetic_order": "antiferromagnetic", "kind_of_order_is_decided_in_this_method": true, "net_moment_μB_per_formula_unit": 0.0, "site_moments_μB": {"Mn": [4.27, -4.27]}, "list_of_orders": [{"order": "the ground state's order (spins opposed in none of the Mn–Mn pairs at 5.69 Å and all at 6.96 Å)", "energy_meV_per_magnetic_atom": -3.0}, {"order": "spins opposed in none of the Mn–Mn pairs at 5.69 Å and half at 6.96 Å", "energy_meV_per_magnetic_atom": -2.3}, {"order": "spins opposed in all of the Mn–Mn pairs at 5.69 Å and half at 6.96 Å", "energy_meV_per_magnetic_atom": -2.1}, {"order": "parallel spins", "energy_meV_per_magnetic_atom": 0}]}, "ground_state": {"method": "r²SCAN+rVV10", "program": "dft", "energy_above_hull_meV_per_atom": 14}, "notes_on_the_results": {"notes": ["By their coarse meshes of k-points, the list's energies can be several meV off.", "Spins are parallel out to 5.69 Å, and opposed in all of the Mn–Mn pairs at 6.96 Å and in none at 8.98 Å. The spins form alternating (100) layers, 4.5 Å apart.", "This is the lowest state found from four collinear starts. The list's distances and energies, per Mn, are from rougher runs with fewer k-points, on the structure relaxed from parallel spins. With the full k-points, and relaxed only where that promised a gain, this state lies 2.5 meV per Mn below parallel spins. Relaxing this order promised next to no gain, so its structure is the one to which the parallel start relaxed."]}}